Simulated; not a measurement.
{"material": "Pbcn CaNb₂O₆(010) on F-43m BeSe(110)", "family": "junctions of semiconductors and insulators", "design": {"substrate": "BeSe", "film": "CaNb2O6", "fit": 1}, "method": "One abrupt interface between two stoichiometric slabs in vacuum, at 0 K, with the film strained to the substrate. Indices are on the axes of each space group's standard setting. Each crystal was relaxed beforehand in r²SCAN+rVV10 in VASP. The learned potential PET-MAD ranked its faces and endings, and with D3 chose the arrangement, and but for magnetic metals and some other magnets set the film's thinning and inner displacements and each slab's far face, which DFT holds as they are. r²SCAN+rVV10 in our DFT code (PAW, 480 eV, dipole correction) relaxed up to 6 Å on each side of the interface, and the same atoms of each slab alone, for up to three pairs of endings. The values are those of the pair with the highest work of separation less the cost of its two cuts, which is the potential's less what the bare slabs gain in DFT. Band edges are those of the unstrained bulk crystals in HSE06, plus any spin–orbit shift from r²SCAN in VASP, lined up by the atoms' potentials in each slab's middle, and followed to the interface along any field there.", "check_against_measurements": {"summary": "The valence offsets were compared with published measurements on 103 pairs, whatever face was measured, and the conduction offsets on 40, many of them derived from measured gaps. They were 0.91 and 0.93 eV off (root mean square). Half of the valence offsets were within 0.38 eV, but 19 missed by over 1 eV, and the worst by 3.9 eV. Sorted afterwards, those with a face that is said to be made neutral by a partly filled plane, or with a warning of a field, did no better than predicting no change, and those with a gap of over 6 eV were about 1.2 eV off. The work and the dipole are unchecked. About a fifth of the library was added after this comparison: most of its magnets, ordered alloys and semimetals, every crystal of over 24 atoms, and those with Pr, Nd or a noble gas.", "properties": {"valence offset": {"bar": "missed, with a mean error in a change of 0.92 eV, against a bar of 0.35 and 1.76 for predicting no change", "least_change_taken_as_resolved": "0.95 eV"}, "conduction offset": {"bar": "missed, with a mean error in a change of 0.70 eV, against a bar of 0.35 and 1.42 for predicting no change", "least_change_taken_as_resolved": "0.95 eV"}}}, "known_limit": "Our DFT code often warns that a k-mesh, which is shifted off Γ, lacks the crystal's symmetry. For 107 bulk crystals with that warning, the HSE06 gaps were within 0.1 eV of VASP's. Its effect on the slabs is untested.", "warnings": ["Only those faces of CaNb₂O₆ that have small cells were tried, so it may have one of lower energy.", "Nothing tests how far the two crystals would react in time, or whether this interface could be grown. Other faces, endings or oxygen contents can give very different values."], "substrate": {"formula": "BeSe", "space_group": "F-43m", "lattice_lengths_A": [5.156, 5.156, 5.156], "face": "(110)", "cells_in_the_ending": 1, "outer_planes_before_relaxing": "BeSe, BeSe at 1.8 Å", "on_the_relaxed_bare_face": "each element's outermost atom lies at a depth of 0.0 Å for Se and 0.5 Å for Be", "hse06_gap_eV": 3.34, "r2scan_rvv10_gap_without_spin_orbit_coupling_eV": 3.06, "spin_orbit_coupling_included": true, "bare_ionisation_energy_eV": 6.39, "bare_electron_affinity_eV": 3.05}, "film": {"formula": "CaNb2O6", "space_group": "Pbcn", "lattice_lengths_A": [14.981, 5.737, 5.206], "face": "(010)", "cells_in_the_ending": 1, "outer_planes_before_relaxing": "O₄, Nb₂O₂ at 0.5 Å, Ca₂ at 1.0 Å, Nb₂O₂ at 1.5 Å", "on_the_relaxed_bare_face": "each element's outermost atom lies at a depth of 0.0 Å for O, 0.9 Å for Ca and 1.0 Å for Nb", "note": "The lattice lengths are the unstrained crystal's, and the bare levels the strained film's.", "hse06_gap_eV": 5.28, "r2scan_rvv10_gap_without_spin_orbit_coupling_eV": 4.18, "spin_orbit_coupling_included": true, "bare_ionisation_energy_eV": 8.56, "bare_electron_affinity_eV": 3.27}, "fit": "1 cell of CaNb₂O₆(010) on 4 of BeSe(110), with [001] along [001], in 75.2 Å² and 206 atoms; the film is strained by −1.0% and −2.7% in the plane and +2.0% along its normal", "values": {"valence_offset_eV": -3.49, "conduction_offset_eV": -1.54, "work_of_separation_J_per_m2": 0.96, "shortest_distance_across_A": 1.59, "interface_dipole_eV": -1.32, "alignment": "staggered (type II), with the lower conduction edge in CaNb₂O₆ and the higher valence edge in BeSe"}, "standard_errors": {}, "definitions": {"valence_offset_eV": "The film's valence edge less the substrate's.", "conduction_offset_eV": "The film's conduction edge less the substrate's.", "work_of_separation_J_per_m2": "The energy to part the interface into two relaxed slabs, with the film still strained.", "shortest_distance_across_A": "The shortest distance between an atom of the substrate and one of the film.", "interface_dipole_eV": "How far joining raises the film's levels against the substrate's, from where a common vacuum level puts them."}, "search": ["the learned potential PET-MAD, with D3's dispersion, relaxed 32 placings, and has a work of separation of 1.09 J/m² for this one", "BeSe ends, before relaxing and in one cell of its face, in BeSe, BeSe at 1.8 Å", "CaNb₂O₆ ends, before relaxing and in one cell of its face, in O₄, Nb₂O₂ at 0.5 Å, Ca₂ at 1.0 Å, Nb₂O₂ at 1.5 Å"], "other_endings": [], "bonding": "shortest distance across 1.59 Å (O–Be, the film's atom first); contacts within 1.17 times their covalent radii and 0.7 Å of both atoms' shortest: O–Be 5.3 per nm² at 1.59–1.60 Å, Nb–Se 4.0 per nm² at 2.65–3.02 Å, Ca–Se 2.7 per nm² at 2.80–3.40 Å", "structure": {"cell_A": [[0.0, 5.156, 0.0], [-14.582, 0.0, 0.0], [0.0, 0.0, 51.2]], "symbols": "Be Se Be Se Be Se Be Se Be Se Be Se Be Se Be Se Be Se Be Se Be Se Be Se Be Se Be Se Be Se Be Se Be Se Be Se Be Se Be Se Be Se Be Se Be Se Be Se Be Se Be Se Be Se Be Se Be Se Be Se Be Se Be Se Be Se Be Se Be Se Be Se Be Se Be Se Be Se Be Se O O O O O O Nb Nb Ca Ca Nb Nb O O O O O O O O O O O O Nb Nb Ca Ca Nb Nb O O O O O O O O O O O O Nb Nb Ca Ca Nb Nb O O O O O O O O O O O O Nb Nb Ca Ca Nb Nb O O O O O O O O O O O O Nb Nb Ca Ca Nb Nb O O O O O O O O O O O O Nb Nb Ca Ca Nb Nb O O O O O O O O O O O O Nb Nb Ca Ca Nb Nb O O O O O O", "substrate_atoms": 80, "positions_from_the_learned_potential_A": [[-9.11, 2.21, 7.23], [-10.93, 1.21, 6.69], [-10.93, 0.01, 8.56], [-9.11, 3.87, 8.63], [-9.11, 2.57, 10.45], [-10.94, 1.28, 10.43], [-10.94, 0.0, 12.25], [-9.11, 3.87, 12.25], [-9.11, 2.58, 14.08], [-10.94, 1.29, 14.08], [-10.94, 0.0, 15.9], [-9.11, 3.87, 15.9], [-9.11, 2.58, 17.72], [-10.94, 1.29, 17.72], [-10.93, 5.15, 19.52], [-9.1, 3.89, 19.51], [-9.17, 2.64, 21.33], [-10.95, 1.37, 21.24], [-10.94, 0.4, 23.2], [-9.32, 3.91, 23.12], [-5.47, 2.21, 7.23], [-7.29, 1.21, 6.69], [-7.29, 0.01, 8.56], [-5.47, 3.87, 8.63], [-5.47, 2.57, 10.45], [-7.29, 1.28, 10.43], [-7.29, 0.0, 12.25], [-5.47, 3.87, 12.25], [-5.47, 2.58, 14.08], [-7.29, 1.29, 14.08], [-7.29, 0.0, 15.9], [-5.47, 3.87, 15.9], [-5.47, 2.58, 17.72], [-7.29, 1.29, 17.72], [-7.29, 0.02, 19.6], [-5.47, 3.84, 19.55], [-5.47, 2.44, 21.34], [-7.35, 1.28, 21.47], [-7.37, 4.95, 23.29], [-5.49, 3.77, 23.05], [-1.82, 2.21, 7.23], [-3.64, 1.21, 6.69], [-3.64, 0.01, 8.56], [-1.82, 3.87, 8.63], [-1.82, 2.57, 10.45], [-3.64, 1.28, 10.43], [-3.65, 0.0, 12.25], [-1.82, 3.87, 12.25], [-1.82, 2.58, 14.08], [-3.65, 1.29, 14.08], [-3.65, 0.0, 15.9], [-1.82, 3.87, 15.9], [-1.82, 2.58, 17.72], [-3.65, 1.29, 17.72], [-3.65, 5.14, 19.59], [-1.83, 3.85, 19.51], [-1.79, 2.49, 21.28], [-3.62, 1.2, 21.46], [-3.49, 4.88, 23.34], [-1.68, 3.73, 23.04], [-12.76, 2.21, 7.23], [-14.58, 1.21, 6.69], [-14.58, 0.01, 8.56], [-12.76, 3.87, 8.63], [-12.76, 2.57, 10.45], [-14.58, 1.28, 10.43], [-14.58, 0.0, 12.25], [-12.76, 3.87, 12.25], [-12.76, 2.58, 14.08], [-14.58, 1.29, 14.08], [-14.58, 0.0, 15.9], [-12.76, 3.87, 15.9], [-12.76, 2.58, 17.72], [-14.58, 1.29, 17.72], [-0.0, 5.15, 19.54], [-12.76, 3.9, 19.48], [-12.75, 2.64, 21.28], [-14.53, 1.29, 21.33], [-0.04, 0.11, 23.26], [-12.7, 3.99, 23.04], [-3.27, 1.66, 44.51], [-0.28, 4.78, 44.51], [-7.64, 2.34, 44.27], [-10.5, 4.1, 44.28], [-5.31, 4.16, 44.08], [-12.82, 2.28, 44.08], [-4.18, 0.51, 43.5], [-13.95, 0.78, 43.51], [-9.07, 0.64, 43.54], [-1.77, 3.22, 43.31], [-6.59, 3.1, 43.06], [-11.54, 3.35, 43.06], [-5.46, 1.52, 42.53], [-12.67, 4.93, 42.53], [-2.94, 4.91, 42.45], [-0.6, 1.53, 42.45], [-7.61, 4.57, 42.39], [-10.52, 1.87, 42.4], [-10.47, 4.47, 41.55], [-7.66, 1.98, 41.55], [-0.46, 4.05, 41.39], [-3.08, 2.39, 41.38], [-12.62, 2.46, 41.13], [-5.5, 3.99, 41.13], [-11.42, 0.79, 40.83], [-6.71, 0.49, 40.83], [-1.77, 0.64, 40.61], [-9.06, 3.22, 40.27], [-13.95, 3.46, 40.11], [-4.18, 2.98, 40.11], [-12.78, 5.11, 39.76], [-5.34, 1.33, 39.76], [-10.3, 1.41, 39.59], [-7.82, 5.03, 39.58], [-0.36, 2.01, 39.39], [-3.18, 4.44, 39.39], [-3.17, 1.87, 38.62], [-0.37, 4.58, 38.63], [-7.79, 2.44, 38.44], [-10.34, 4.01, 38.44], [-5.3, 3.85, 38.2], [-12.83, 2.59, 38.2], [-4.16, 0.38, 37.92], [-13.97, 0.91, 37.92], [-9.06, 0.65, 37.71], [-1.77, 3.22, 37.39], [-6.67, 2.97, 37.17], [-11.46, 3.47, 37.17], [-5.52, 1.29, 36.89], [-12.61, 0.0, 36.89], [-3.05, 5.0, 36.64], [-0.5, 1.44, 36.64], [-7.64, 4.47, 36.47], [-10.48, 1.98, 36.47], [-10.48, 4.56, 35.69], [-7.64, 1.89, 35.69], [-0.49, 4.02, 35.53], [-3.05, 2.42, 35.52], [-12.61, 2.58, 35.28], [-5.52, 3.86, 35.27], [-11.46, 0.89, 35.0], [-6.66, 0.39, 35.0], [-1.77, 0.65, 34.78], [-9.06, 3.23, 34.45], [-13.97, 3.49, 34.24], [-4.16, 2.96, 34.24], [-12.82, 0.01, 33.96], [-5.3, 1.27, 33.96], [-10.34, 1.43, 33.72], [-7.78, 5.01, 33.72], [-0.37, 2.0, 33.54], [-3.18, 4.45, 33.54], [-3.17, 1.87, 32.77], [-0.37, 4.58, 32.77], [-7.79, 2.44, 32.59], [-10.34, 4.01, 32.59], [-5.3, 3.85, 32.35], [-12.83, 2.59, 32.35], [-4.16, 0.38, 32.07], [-13.97, 0.91, 32.07], [-9.06, 0.65, 31.86], [-1.77, 3.22, 31.53], [-6.67, 2.97, 31.31], [-11.46, 3.47, 31.31], [-5.52, 1.29, 31.04], [-12.61, 0.0, 31.04], [-3.05, 5.0, 30.79], [-0.5, 1.44, 30.79], [-7.64, 4.47, 30.62], [-10.48, 1.98, 30.62], [-10.48, 4.51, 29.8], [-7.66, 1.92, 29.79], [-0.54, 3.95, 29.64], [-3.02, 2.44, 29.7], [-12.62, 2.55, 29.42], [-5.5, 3.92, 29.49], [-11.47, 0.86, 29.19], [-6.71, 0.41, 29.17], [-1.72, 0.67, 28.95], [-9.1, 3.19, 28.44], [-13.99, 3.41, 28.39], [-4.13, 3.07, 28.48], [-12.88, 5.12, 28.22], [-5.31, 1.38, 28.16], [-10.37, 1.34, 27.86], [-7.82, 5.03, 27.87], [-0.36, 1.96, 27.55], [-3.16, 4.53, 27.68], [-3.16, 1.98, 26.98], [-0.37, 4.52, 26.95], [-7.86, 2.48, 26.4], [-10.16, 3.69, 26.3], [-5.38, 4.08, 26.72], [-12.72, 2.4, 26.43], [-4.31, 0.63, 26.34], [-13.8, 0.73, 26.21], [-9.19, 0.63, 25.97], [-1.85, 3.36, 25.83], [-6.59, 3.35, 25.49], [-11.44, 3.09, 25.2], [-5.44, 1.71, 25.37], [-12.44, 4.85, 25.63], [-3.34, 0.01, 24.88], [-0.11, 0.92, 24.6], [-7.33, 5.0, 24.87], [-10.87, 1.43, 24.41]], "relaxed_positions_A": [[-9.11, 2.21, 7.23], [-10.93, 1.21, 6.69], [-10.93, 0.01, 8.56], [-9.11, 3.87, 8.63], [-9.11, 2.57, 10.45], [-10.94, 1.28, 10.43], [-10.94, 0.0, 12.25], [-9.11, 3.87, 12.25], [-9.11, 2.58, 14.08], [-10.94, 1.29, 14.08], [-10.94, 0.0, 15.9], [-9.11, 3.87, 15.9], [-9.11, 2.58, 17.72], [-10.94, 1.29, 17.72], [-10.94, 5.16, 19.52], [-9.11, 3.89, 19.52], [-9.18, 2.64, 21.34], [-10.96, 1.38, 21.26], [-10.95, 0.42, 23.22], [-9.33, 3.92, 23.16], [-5.47, 2.21, 7.23], [-7.29, 1.21, 6.69], [-7.29, 0.01, 8.56], [-5.47, 3.87, 8.63], [-5.47, 2.57, 10.45], [-7.29, 1.28, 10.43], [-7.29, 0.0, 12.25], [-5.47, 3.87, 12.25], [-5.47, 2.58, 14.08], [-7.29, 1.29, 14.08], [-7.29, 0.0, 15.9], [-5.47, 3.87, 15.9], [-5.47, 2.58, 17.72], [-7.29, 1.29, 17.72], [-7.29, 0.01, 19.59], [-5.48, 3.83, 19.57], [-5.47, 2.44, 21.35], [-7.36, 1.28, 21.49], [-7.36, 4.98, 23.3], [-5.48, 3.77, 23.09], [-1.82, 2.21, 7.23], [-3.64, 1.21, 6.69], [-3.64, 0.01, 8.56], [-1.82, 3.87, 8.63], [-1.82, 2.57, 10.45], [-3.64, 1.28, 10.43], [-3.65, 0.0, 12.25], [-1.82, 3.87, 12.25], [-1.82, 2.58, 14.08], [-3.65, 1.29, 14.08], [-3.65, 0.0, 15.9], [-1.82, 3.87, 15.9], [-1.82, 2.58, 17.72], [-3.65, 1.29, 17.72], [-3.65, 5.13, 19.58], [-1.83, 3.85, 19.52], [-1.8, 2.5, 21.29], [-3.63, 1.2, 21.47], [-3.47, 4.92, 23.33], [-1.67, 3.73, 23.06], [-12.76, 2.21, 7.23], [-14.58, 1.21, 6.69], [-14.58, 0.01, 8.56], [-12.76, 3.87, 8.63], [-12.76, 2.57, 10.45], [-14.58, 1.28, 10.43], [-14.58, 0.0, 12.25], [-12.76, 3.87, 12.25], [-12.76, 2.58, 14.08], [-14.58, 1.29, 14.08], [-14.58, 0.0, 15.9], [-12.76, 3.87, 15.9], [-12.76, 2.58, 17.72], [-14.58, 1.29, 17.72], [-0.0, 5.15, 19.53], [-12.76, 3.9, 19.49], [-12.76, 2.64, 21.29], [-14.54, 1.29, 21.34], [-0.06, 0.14, 23.26], [-12.73, 4.0, 23.06], [-3.25, 1.69, 44.53], [-0.27, 4.82, 44.54], [-7.63, 2.38, 44.29], [-10.49, 4.14, 44.3], [-5.29, 4.2, 44.1], [-12.81, 2.32, 44.1], [-4.17, 0.54, 43.52], [-13.93, 0.81, 43.53], [-9.05, 0.68, 43.57], [-1.76, 3.26, 43.33], [-6.58, 3.13, 43.08], [-11.53, 3.38, 43.09], [-5.44, 1.55, 42.56], [-12.66, 4.97, 42.56], [-2.93, 4.94, 42.47], [-0.59, 1.57, 42.47], [-7.6, 4.61, 42.41], [-10.5, 1.91, 42.42], [-10.45, 4.51, 41.58], [-7.64, 2.01, 41.57], [-0.45, 4.08, 41.41], [-3.07, 2.43, 41.41], [-12.61, 2.5, 41.15], [-5.49, 4.02, 41.15], [-11.41, 0.83, 40.85], [-6.7, 0.53, 40.85], [-1.76, 0.68, 40.63], [-9.05, 3.26, 40.29], [-13.93, 3.5, 40.13], [-4.16, 3.02, 40.13], [-12.77, 5.15, 39.78], [-5.33, 1.37, 39.78], [-10.29, 1.44, 39.61], [-7.81, 5.07, 39.61], [-0.35, 2.04, 39.41], [-3.17, 4.48, 39.41], [-3.16, 1.9, 38.65], [-0.36, 4.61, 38.65], [-7.78, 2.47, 38.47], [-10.33, 4.05, 38.47], [-5.29, 3.89, 38.23], [-12.81, 2.62, 38.23], [-4.15, 0.42, 37.95], [-13.95, 0.94, 37.94], [-9.05, 0.68, 37.74], [-1.76, 3.26, 37.41], [-6.65, 3.01, 37.19], [-11.45, 3.51, 37.19], [-5.5, 1.32, 36.91], [-12.6, 0.04, 36.91], [-3.04, 5.04, 36.66], [-0.48, 1.48, 36.66], [-7.63, 4.5, 36.5], [-10.47, 2.02, 36.49], [-10.47, 4.6, 35.72], [-7.63, 1.92, 35.72], [-0.48, 4.06, 35.55], [-3.04, 2.46, 35.55], [-12.6, 2.62, 35.3], [-5.51, 3.9, 35.3], [-11.45, 0.93, 35.02], [-6.65, 0.43, 35.02], [-1.76, 0.68, 34.8], [-9.05, 3.26, 34.48], [-13.95, 3.52, 34.26], [-4.15, 2.99, 34.26], [-12.81, 0.05, 33.98], [-5.29, 1.31, 33.98], [-10.33, 1.47, 33.74], [-7.77, 5.05, 33.75], [-0.36, 2.04, 33.56], [-3.17, 4.48, 33.56], [-3.16, 1.9, 32.79], [-0.36, 4.61, 32.8], [-7.78, 2.47, 32.61], [-10.33, 4.05, 32.61], [-5.29, 3.89, 32.37], [-12.81, 2.62, 32.37], [-4.15, 0.42, 32.09], [-13.95, 0.94, 32.09], [-9.05, 0.68, 31.88], [-1.76, 3.26, 31.55], [-6.65, 3.01, 31.34], [-11.45, 3.51, 31.34], [-5.5, 1.32, 31.06], [-12.6, 0.04, 31.06], [-3.04, 5.04, 30.81], [-0.48, 1.48, 30.81], [-7.63, 4.5, 30.64], [-10.47, 2.02, 30.64], [-10.46, 4.55, 29.84], [-7.65, 1.96, 29.83], [-0.52, 3.99, 29.68], [-3.01, 2.47, 29.74], [-12.6, 2.59, 29.44], [-5.49, 3.97, 29.52], [-11.47, 0.91, 29.19], [-6.68, 0.45, 29.17], [-1.71, 0.7, 28.94], [-9.09, 3.23, 28.45], [-13.99, 3.45, 28.41], [-4.11, 3.11, 28.5], [-12.86, 5.15, 28.25], [-5.3, 1.43, 28.2], [-10.35, 1.37, 27.87], [-7.8, 5.06, 27.89], [-0.35, 2.01, 27.58], [-3.14, 4.55, 27.71], [-3.14, 2.0, 27.02], [-0.36, 4.56, 26.98], [-7.85, 2.51, 26.44], [-10.16, 3.74, 26.33], [-5.36, 4.13, 26.75], [-12.7, 2.42, 26.44], [-4.29, 0.65, 26.33], [-13.78, 0.77, 26.21], [-9.17, 0.66, 25.98], [-1.82, 3.36, 25.84], [-6.58, 3.38, 25.52], [-11.42, 3.12, 25.19], [-5.44, 1.73, 25.4], [-12.44, 4.87, 25.66], [-3.32, 0.07, 24.89], [-0.12, 0.95, 24.62], [-7.32, 5.02, 24.9], [-10.87, 1.45, 24.44]], "largest_force_eV_per_A": 0.026}, "run_times": ["structure search with the learned potential PET-MAD and D3 (206 atoms): 616 s on 16 vCPUs (AMD EPYC).", "r²SCAN+rVV10 potentials and edges of a bulk crystal in our DFT code, 2 runs (2 to 36 atoms): 5 to 12 s each on 16 vCPUs (AMD EPYC, Intel Xeon).", "HSE06 band edges of a bulk crystal in our DFT code (2 atoms): 9 s on 16 vCPUs (AMD EPYC).", "HSE06 band edges of a bulk crystal in our DFT code (36 atoms): 21 s on 60 vCPUs (AMD EPYC).", "r²SCAN+rVV10 relaxation of a slab in our DFT code, 3 runs (80 to 206 atoms): 111 to 1,153 s each on 16 vCPUs (AMD EPYC, Intel Xeon).", "r²SCAN+rVV10 single point of a slab in our DFT code, 3 runs (80 to 206 atoms): 33 to 195 s each on 16 vCPUs (AMD EPYC, Intel Xeon)."]}